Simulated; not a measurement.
{"series": "Diffusion of the Al vacancy along grain boundaries of CuAl2 (θ phase)", "what_changes": "the boundary", "about": "These values are gathered from the members' own records, and the series may have further members that aren't given here. A pair of members is compared in the methods that have both. The methods disagree on it if two put it in opposite orders, each by more than any stated margin, and it's otherwise too close to tell if one is within that margin. Signs are counted likewise. A percentage is null where the mean size is within the margin. Agreement between methods doesn't show that they're right.", "quantities": [{"quantity": "migration barrier in the easiest direction, in eV", "methods_and_checks": ["r²SCAN forms and saddles in the DFT code, from a learned potential's search, with the other methods as single points on those structures, scaled to their own lattices. They're at 0 K, with one defect in a small periodic cell. Each migration barrier counts from the lowest state in its own cell, so a boundary that binds the mover can have a higher one than the crystal and still carry more. A migration barrier leaves out the cost of forming the defect. Antisites weren't sought beside a guest, while one of the host's own defects stands for any small group that was found with that atom less or more. Too few measurements could be compared to pass or fail our migration barriers in conducting compounds. The mean error of r²SCAN was 1.56 eV for 3 loosely measured activation energies of guests in films of TiN (205% of their size, with all of ours too high). Such measurements disagree widely, and a film may have open gaps between its grains."], "members": [{"member": "(101)[010] symmetric tilt boundary", "r²SCAN": 0.69, "PBEsol": 0.73, "RPBE": 0.59}, {"member": "(112)[1-10] symmetric tilt boundary", "note": "At the boundary its lowest form is Al on Cu, Cu on Al, Cu on Al and an empty site of Cu, which in r²SCAN is 0.45 eV under the lowest listed one with no antisite.", "r²SCAN": 1.12, "PBEsol": 1.24, "RPBE": 0.99}, {"member": "Σ5 (310)[001] symmetric tilt boundary", "r²SCAN": 0.29, "PBEsol": 0.33, "RPBE": 0.31}, {"member": "(211) twin boundary", "note": "At the boundary its lowest form is Cu on Al and an empty site of Cu, which in r²SCAN is 0.04 eV under the lowest listed one with no antisite.", "r²SCAN": 0.68, "PBEsol": 0.7, "RPBE": 0.65}, {"member": "metastable form of the Σ5 (310)[001] symmetric tilt boundary", "note": "For the Al vacancy, at the boundary: the host can rebuild around it into a structure that is 0.39 eV lower in r²SCAN, at the relaxations' settings. That was set aside, so its forms here are only metastable, and a route through rebuilt ones might have a lower top.", "r²SCAN": 0.62, "PBEsol": 0.49, "RPBE": 0.48}], "agreement": {"margin": 0.05, "all methods": {"on_each_member's_sign": {"agree": 5, "disagree": 0}, "on_each_pair's_order": {"agree": 9, "disagree": 0, "too_close_to_tell": 1}}, "PBEsol against r²SCAN": {"on_each_member's_sign": {"agree": 5, "disagree": 0}, "on_each_pair's_order": {"agree": 9, "disagree": 0, "too_close_to_tell": 1}, "mean_difference": 0.018, "mean_absolute_difference_as_percent_of_the_mean_size": 10.3, "mean_absolute_difference_in_changes_between_members_as_percent_of_their_mean_size": 30.1}, "RPBE against r²SCAN": {"on_each_member's_sign": {"agree": 5, "disagree": 0}, "on_each_pair's_order": {"agree": 9, "disagree": 0, "too_close_to_tell": 1}, "mean_difference": -0.076, "mean_absolute_difference_as_percent_of_the_mean_size": 12.4, "mean_absolute_difference_in_changes_between_members_as_percent_of_their_mean_size": 24.3}}}, {"quantity": "segregation energy of the lowest state, in eV (negative where it's bound)", "methods_and_checks": ["r²SCAN forms and saddles in the DFT code, from a learned potential's search, with the other methods as single points on those structures, scaled to their own lattices. They're at 0 K, with one defect in a small periodic cell. Each migration barrier counts from the lowest state in its own cell, so a boundary that binds the mover can have a higher one than the crystal and still carry more. A migration barrier leaves out the cost of forming the defect. Antisites weren't sought beside a guest, while one of the host's own defects stands for any small group that was found with that atom less or more. Too few measurements could be compared to pass or fail our migration barriers in conducting compounds. The mean error of r²SCAN was 1.56 eV for 3 loosely measured activation energies of guests in films of TiN (205% of their size, with all of ours too high). Such measurements disagree widely, and a film may have open gaps between its grains. "], "members": [{"member": "(101)[010] symmetric tilt boundary", "r²SCAN": -0.5, "PBEsol": -0.58, "RPBE": -0.5}, {"member": "(112)[1-10] symmetric tilt boundary", "note": "At the boundary its lowest form is Al on Cu, Cu on Al, Cu on Al and an empty site of Cu, which in r²SCAN is 0.45 eV under the lowest listed one with no antisite.", "r²SCAN": -1.24, "PBEsol": -1.42, "RPBE": -1.16}, {"member": "Σ5 (310)[001] symmetric tilt boundary", "r²SCAN": -0.83, "PBEsol": -0.87, "RPBE": -0.77}, {"member": "(211) twin boundary", "note": "At the boundary its lowest form is Cu on Al and an empty site of Cu, which in r²SCAN is 0.04 eV under the lowest listed one with no antisite.", "r²SCAN": -0.56, "PBEsol": -0.64, "RPBE": -0.59}, {"member": "metastable form of the Σ5 (310)[001] symmetric tilt boundary", "note": "For the Al vacancy, at the boundary: the host can rebuild around it into a structure that is 0.39 eV lower in r²SCAN, at the relaxations' settings. That was set aside, so its forms here are only metastable, and a route through rebuilt ones might have a lower top.", "r²SCAN": -0.94, "PBEsol": -1.09, "RPBE": -0.93}], "agreement": {"margin": 0.05, "all methods": {"on_each_member's_sign": {"agree": 5, "disagree": 0}, "on_each_pair's_order": {"agree": 10, "disagree": 0}}, "PBEsol against r²SCAN": {"on_each_member's_sign": {"agree": 5, "disagree": 0}, "on_each_pair's_order": {"agree": 10, "disagree": 0}, "mean_difference": -0.106, "mean_absolute_difference_as_percent_of_the_mean_size": 13.0, "mean_absolute_difference_in_changes_between_members_as_percent_of_their_mean_size": 18.8}, "RPBE against r²SCAN": {"on_each_member's_sign": {"agree": 5, "disagree": 0}, "on_each_pair's_order": {"agree": 10, "disagree": 0}, "mean_difference": 0.024, "mean_absolute_difference_as_percent_of_the_mean_size": 4.4, "mean_absolute_difference_in_changes_between_members_as_percent_of_their_mean_size": 15.1}}}, {"quantity": "migration barrier in the easiest direction less the perfect crystal's, in eV", "methods_and_checks": ["r²SCAN forms and saddles in the DFT code, from a learned potential's search, with the other methods as single points on those structures, scaled to their own lattices. They're at 0 K, with one defect in a small periodic cell. Each migration barrier counts from the lowest state in its own cell, so a boundary that binds the mover can have a higher one than the crystal and still carry more. A migration barrier leaves out the cost of forming the defect. Antisites weren't sought beside a guest, while one of the host's own defects stands for any small group that was found with that atom less or more. Too few measurements could be compared to pass or fail our migration barriers in conducting compounds. The mean error of r²SCAN was 1.56 eV for 3 loosely measured activation energies of guests in films of TiN (205% of their size, with all of ours too high). Such measurements disagree widely, and a film may have open gaps between its grains."], "members": [{"member": "(101)[010] symmetric tilt boundary", "r²SCAN": 0.14, "PBEsol": 0.21, "RPBE": 0.08}, {"member": "(112)[1-10] symmetric tilt boundary", "note": "At the boundary its lowest form is Al on Cu, Cu on Al, Cu on Al and an empty site of Cu, which in r²SCAN is 0.45 eV under the lowest listed one with no antisite.", "r²SCAN": 0.56, "PBEsol": 0.72, "RPBE": 0.47}, {"member": "Σ5 (310)[001] symmetric tilt boundary", "r²SCAN": -0.26, "PBEsol": -0.19, "RPBE": -0.21}, {"member": "(211) twin boundary", "note": "At the boundary its lowest form is Cu on Al and an empty site of Cu, which in r²SCAN is 0.04 eV under the lowest listed one with no antisite.", "r²SCAN": 0.12, "PBEsol": 0.18, "RPBE": 0.13}, {"member": "metastable form of the Σ5 (310)[001] symmetric tilt boundary", "note": "For the Al vacancy, at the boundary: the host can rebuild around it into a structure that is 0.39 eV lower in r²SCAN, at the relaxations' settings. That was set aside, so its forms here are only metastable, and a route through rebuilt ones might have a lower top.", "r²SCAN": 0.07, "PBEsol": -0.03, "RPBE": -0.04}], "agreement": {"margin": 0.05, "all methods": {"on_each_member's_sign": {"agree": 4, "disagree": 0, "too_close_to_tell": 1}, "on_each_pair's_order": {"agree": 8, "disagree": 0, "too_close_to_tell": 2}}, "PBEsol against r²SCAN": {"on_each_member's_sign": {"agree": 4, "disagree": 0, "too_close_to_tell": 1}, "on_each_pair's_order": {"agree": 8, "disagree": 0, "too_close_to_tell": 2}, "mean_difference": 0.052, "mean_absolute_difference_as_percent_of_the_mean_size": 40.0, "mean_absolute_difference_in_changes_between_members_as_percent_of_their_mean_size": 31.0}, "RPBE against r²SCAN": {"on_each_member's_sign": {"agree": 4, "disagree": 0, "too_close_to_tell": 1}, "on_each_pair's_order": {"agree": 8, "disagree": 0, "too_close_to_tell": 2}, "mean_difference": -0.04, "mean_absolute_difference_as_percent_of_the_mean_size": 27.8, "mean_absolute_difference_in_changes_between_members_as_percent_of_their_mean_size": 24.6}}}, {"quantity": "activation energy of that mover's dilute flux in the easiest direction less the perfect crystal's, in eV (with the segregation energy counted)", "methods_and_checks": ["r²SCAN forms and saddles in the DFT code, from a learned potential's search, with the other methods as single points on those structures, scaled to their own lattices. They're at 0 K, with one defect in a small periodic cell. Each migration barrier counts from the lowest state in its own cell, so a boundary that binds the mover can have a higher one than the crystal and still carry more. A migration barrier leaves out the cost of forming the defect. Antisites weren't sought beside a guest, while one of the host's own defects stands for any small group that was found with that atom less or more. Too few measurements could be compared to pass or fail our migration barriers in conducting compounds. The mean error of r²SCAN was 1.56 eV for 3 loosely measured activation energies of guests in films of TiN (205% of their size, with all of ours too high). Such measurements disagree widely, and a film may have open gaps between its grains. "], "members": [{"member": "(101)[010] symmetric tilt boundary", "r²SCAN": -0.36, "PBEsol": -0.37, "RPBE": -0.42}, {"member": "(112)[1-10] symmetric tilt boundary", "note": "At the boundary its lowest form is Al on Cu, Cu on Al, Cu on Al and an empty site of Cu, which in r²SCAN is 0.45 eV under the lowest listed one with no antisite.", "r²SCAN": -0.68, "PBEsol": -0.7, "RPBE": -0.69}, {"member": "Σ5 (310)[001] symmetric tilt boundary", "r²SCAN": -1.09, "PBEsol": -1.06, "RPBE": -0.98}, {"member": "(211) twin boundary", "note": "At the boundary its lowest form is Cu on Al and an empty site of Cu, which in r²SCAN is 0.04 eV under the lowest listed one with no antisite.", "r²SCAN": -0.44, "PBEsol": -0.46, "RPBE": -0.46}, {"member": "metastable form of the Σ5 (310)[001] symmetric tilt boundary", "note": "For the Al vacancy, at the boundary: the host can rebuild around it into a structure that is 0.39 eV lower in r²SCAN, at the relaxations' settings. That was set aside, so its forms here are only metastable, and a route through rebuilt ones might have a lower top.", "r²SCAN": -0.87, "PBEsol": -1.12, "RPBE": -0.97}], "agreement": {"margin": 0.05, "all methods": {"on_each_member's_sign": {"agree": 5, "disagree": 0}, "on_each_pair's_order": {"agree": 8, "disagree": 1, "too_close_to_tell": 1}}, "PBEsol against r²SCAN": {"on_each_member's_sign": {"agree": 5, "disagree": 0}, "on_each_pair's_order": {"agree": 9, "disagree": 1}, "mean_difference": -0.054, "mean_absolute_difference_as_percent_of_the_mean_size": 9.6, "mean_absolute_difference_in_changes_between_members_as_percent_of_their_mean_size": 30.2}, "RPBE against r²SCAN": {"on_each_member's_sign": {"agree": 5, "disagree": 0}, "on_each_pair's_order": {"agree": 8, "disagree": 0, "too_close_to_tell": 2}, "mean_difference": -0.016, "mean_absolute_difference_as_percent_of_the_mean_size": 8.7, "mean_absolute_difference_in_changes_between_members_as_percent_of_their_mean_size": 24.9}}}]}